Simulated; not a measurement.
{"series": "Core-level shifts of F in rutile TiO₂", "what_changes": "its site, its partner and the charge", "about": "These values are gathered from the members' own records, and the series may have further members that aren't given here. A pair of members is compared in the methods that have both. The methods disagree on it if two put it in opposite orders, each by more than any stated margin, and it's otherwise too close to tell if one is within that margin. Signs are counted likewise. A percentage is null where the mean size is within the margin. Agreement between methods doesn't show that they're right.", "quantities": [{"quantity": "its F 1s shift, against the line of F_O(+1) in the same crystal, in eV", "methods_and_checks": ["Each is a ΔSCF shift in VASP, with a whole core hole, on r²SCAN's structure in a cell of 144 sites, and is positive for a higher binding energy. A small v is a vacancy. This method missed its lab check: r²SCAN's shifts of hosts' atoms were a mean 56% off those measured for the same bonds at surfaces, at interfaces and in films, mostly too large at charged defects and too small at neutral ones, and its shifts of guests were 89% off. That of Si–H in silicon had the wrong sign, and no metal's line was checked."], "members": [{"member": "Al_Ti–F_O(0)", "note": "The F has 1 Al at 1.91 Å, 2 Ti at 2.16 to 2.18 Å and 1 O at 2.47 Å.", "r²SCAN": 0.25, "HSE06": 0.17, "PBEsol": 0.28}, {"member": "F_O–F_O(+2)", "note": "The F has 3 Ti at 2.11 Å and 3 O at 2.54 to 2.74 Å.", "r²SCAN": -0.03, "HSE06": -0.03, "PBEsol": -0.03}, {"member": "F_O–Mg_Ti(-1)", "note": "The F has 1 Mg at 2.01 Å, 2 Ti at 2.09 to 2.11 Å and 1 O at 2.59 Å.", "r²SCAN": -0.05, "HSE06": -0.12, "PBEsol": -0.01}, {"member": "F_O–v_O(+3)", "note": "The F has 3 Ti at 2.07 to 2.17 Å and 3 O at 2.59 to 2.65 Å.", "r²SCAN": 0.11, "HSE06": 0.13, "PBEsol": 0.1}, {"member": "F_O–v_Ti(-3)", "note": "The F has 2 Ti at 1.95 to 2.02 Å.", "r²SCAN": -0.71, "HSE06": -0.75, "PBEsol": -0.62}], "agreement": {"margin": 0.1, "all methods": {"on_each_member's_sign": {"agree": 2, "disagree": 0, "too_close_to_tell": 3}, "on_each_pair's_order": {"agree": 8, "disagree": 0, "too_close_to_tell": 2}}, "HSE06 against r²SCAN": {"on_each_member's_sign": {"agree": 3, "disagree": 0, "too_close_to_tell": 2}, "on_each_pair's_order": {"agree": 8, "disagree": 0, "too_close_to_tell": 2}, "mean_difference": -0.034, "mean_absolute_difference_as_percent_of_the_mean_size": 18.3, "mean_absolute_difference_in_changes_between_members_as_percent_of_their_mean_size": 13.0}, "PBEsol against r²SCAN": {"on_each_member's_sign": {"agree": 2, "disagree": 0, "too_close_to_tell": 3}, "on_each_pair's_order": {"agree": 9, "disagree": 0, "too_close_to_tell": 1}, "mean_difference": 0.03, "mean_absolute_difference_as_percent_of_the_mean_size": 14.8, "mean_absolute_difference_in_changes_between_members_as_percent_of_their_mean_size": 11.5}}}]}